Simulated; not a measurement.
{"property": "cleavage with guests", "host": "Si", "host_structure": "diamond-cubic", "plane": "(1 1 1)", "guest": "As on Si sites", "coverage": "7.8 per nm², which is 1 in 1 of the plane's own cells", "series": ["The cleavage of diamond-cubic Si on (1 1 1), with guests on Si sites, 1 in 1 cell", "The cleavage of diamond-cubic Si on (1 1 1), with As on Si sites"], "definition": "The guests lie in an ordered sheet at the cut. The work of separation is the energy to part the crystal at a cut, per unit area, and so is the sum of the two new faces' energies. The rigid one moves the two sides apart with no atom relaxed, and the traction is its slope with the opening. The relaxed work's change for each guest is the guest's energy on the new face less that in the crystal, which is the segregation energy in Rice and Wang's theory of embrittlement. A negative one weakens the crystal. The number of guests is fixed, as in a fast fracture, and every cell is neutral. The relaxed work takes them from their lowest form in the crystal to their lowest on a face, and the rigid one parts the crystal as it has relaxed around them. The rigid values are those of one cut. The cut one layer further along, or one that leaves the guests on the other half, can be weaker. Other defects of the same atoms in the crystal, such as an interstitial guest beside a vacancy, weren't searched, and may be lower. The z axis is the plane's normal, so a slab's upper face is (1 1 1).", "method": "r²SCAN in VASP 6.6.1 (a patched build), on 12 sites that are 18.8 Å thick, in a cell of 3.85 × 3.85 Å at 60°, with about 12.5 Å of vacuum once they're apart. The learned potential PET-MAD ranked the plane's cuts, of which r²SCAN's lowest was taken, and searched the clean faces for a reconstruction in this cell. It then relaxed the guest from the faces' outermost Si sites, and from each sort of Si site in the crystal, in 54 relaxations. r²SCAN relaxed the lowest forms, and every value and structure here is DFT's. In the crystal the plane's lattice and the cell's lean were held, and its height relaxed on the coarser mesh, so the traction at no opening isn't quite zero. Moments were tried with the guest in the crystal. Proposed forms in which a layer peels off, or a whole dense plane of a clean face slides onto other sites, were left out, since in a metastable crystal they begin another phase. The slab's middle, with 4 of its atoms, was held as in the crystal. The rest was relaxed on 36 k-points, and the energy is on 75 k-points, with Gaussian smearing of 0.1 eV and, where its faces differ, a dipole correction. A relaxation had that only if the slab has a gap and its two vacuum levels differ by over 1 eV. The closed cell has the same points in the plane, and its cut was opened by lengthening its third vector, with fewer points along that as it opens. All values are from plane waves to 600 eV and the PAW datasets Si and As_d. Stresses were corrected for the basis's Pulay stress. Moments, parallel on each face, were tried on the atoms that lose bonds, in the rigid cut and in any low slab with a gap under 0.6 eV. A magnetic state is given if it's over 4 meV lower, so where moments are just setting in, a traction can be too high by a few per cent of the peak. PBEsol and r²SCAN+rVV10 repeated the key energies, and the traction at r²SCAN's peak, as single points on its structures, strained to their own lattices, but for r²SCAN+rVV10, which is on r²SCAN's. HSE06 repeated the relaxed work on the unstrained structures and 16 k-points, with r²SCAN's change to the finer mesh added. The other functionals had the starting moments of r²SCAN's magnetic states, and tried no others. Bader's charges are from critic2. Its grid moves them by up to 0.07 e among the perfect crystal's like atoms, whose mean is given. In Si's buckled faces they make the raised atoms positive, though those are usually held to take the electrons, so they aren't a measure of how the dangling bonds are filled. Neighbours are listed out to 2.87 Å, or to 1.22 times the nearest one's distance if that is more, and gaps are those on the k-mesh. There is no spin–orbit coupling, zero-point motion or temperature.", "known_errors": "Values of this sort haven't been checked against measurements. In a few tests, a finer k-mesh, a thicker slab or single points in a second code, our DFT code, moved a guest's change in the relaxed work by about 0.01 eV, or under 1% of its cell's work. A harder search of 9 random cases moved none by over 0.01 eV. Those forms are included, but a face, or a guest on a site, may have a lower one too. The changes in the rigid work and the traction depend far more on the guest's form, and on how it lies to the cut: with N in AlN, two equally low forms give the first as 0.0 and −1.0 eV. ", "doubts": ["Some of these results are doubtful; see the notes after them."], "change_in_the_relaxed_work_eV_per_guest": {"r2SCAN": -2.09, "PBEsol": -1.87, "r2SCAN+rVV10": -2.05, "HSE06": -2.18}, "agreement_on_that_change": "The methods agree on the sign. They span 0.31 eV, or 15% of their mean size.", "change_in_the_relaxed_work_percent": {"r2SCAN": -83.1, "PBEsol": -71.9, "r2SCAN+rVV10": -75.1, "HSE06": -85.1}, "change_in_the_rigid_work_eV_per_guest": {"r2SCAN": -2.04, "PBEsol": -1.82, "r2SCAN+rVV10": -2.0}, "change_in_the_peak_traction_percent": {"r2SCAN": -66.9, "PBEsol": -59.8, "r2SCAN+rVV10": -63.6}, "agreement_on_the_traction's_change": "The methods agree on the sign. They span 7.1 percentage points, or 11% of their mean size.", "relaxed_work_of_separation_J_per_m2": {"with_guests": {"r2SCAN": 0.529, "PBEsol": 0.916, "r2SCAN+rVV10": 0.846, "HSE06": 0.476}, "clean": {"r2SCAN": 3.14, "PBEsol": 3.26, "r2SCAN+rVV10": 3.4, "HSE06": 3.2}}, "peak_traction_GPa": {"with_guests": {"r2SCAN": 7.35, "PBEsol": 8.6, "r2SCAN+rVV10": 8.27}, "clean": {"r2SCAN": 22.2, "PBEsol": 21.4, "r2SCAN+rVV10": 22.7}}, "cut": {"bonds_broken_in_the_cell": "1 Si–Si of 2.36 Å", "outermost_atoms": "1 Si on both faces", "gap_between_its_atomic_planes_ang": 2.36}, "perfect_crystal_r2SCAN": {"space_group": "Fd-3m (227)", "conventional_cell_to_which_the_indices_refer": {"a_ang": 5.44}, "gap_eV": 0.8, "atoms": [{"element": "Si", "neighbours_ang": "4 Si at 2.356", "bader_charge_e": 0.0}]}, "guest_in_the_crystal_r2SCAN": {"distance_from_the_cut's_middle_ang": 1.21, "neighbours_ang": "3 Si at 2.390, 1 Si at 2.422", "bader_charge_e": -1.06, "expansion_along_the_normal_ang": 0.03, "gap_eV": 0.0, "starts_on_the_coarser_mesh": [{"start": "one of the search's", "ended": "as the one given"}, {"start": "a shake of the best", "energy_eV": 0.0}], "structure": {"cell_ang": [[3.847, 0.0, 0.0], [1.923, 3.331, 0.0], [0.0, 0.0, 18.875]], "atoms_ang": ["Si 1.923 1.110 1.272", "Si 3.847 2.221 1.987", "Si 3.847 2.221 4.341", "Si 5.770 3.331 5.113", "Si 5.770 3.331 7.471", "Si 7.693 4.442 8.251", "Si 7.693 4.442 10.606", "Si 9.617 5.552 11.384", "Si 9.617 5.552 13.747", "Si 11.540 6.663 14.513", "Si 11.540 6.663 16.842", "As 13.463 7.773 17.726"]}}, "guest_on_a_face_r2SCAN": {"face": "upper", "height_over_the_host's_outermost_atom_ang": 1.02, "neighbours_ang": "3 Si at 2.445", "bader_charge_e": -0.69, "moment_muB": 0.0, "slab_gap_eV": 0.44, "ionisation_energy_of_the_highest_filled_level_which_may_be_a_surface_state_eV": {"upper_face": 5.2, "lower_face": 4.67}, "moment_muB_per_cell": 1.0, "starts_on_the_coarser_mesh": [{"start": "one of the search's", "ended": "as the one given"}, {"start": "a shake of the best", "energy_eV": 0.0}], "structure": {"cell_ang": [[3.847, 0.0, 0.0], [1.923, 3.331, 0.0], [0.0, 0.0, 29.0]], "atoms_ang": ["Si 1.922 1.111 6.328", "Si 3.845 2.221 7.021", "Si 3.845 2.221 9.399", "Si 5.769 3.332 10.175", "Si 5.769 3.332 12.532", "Si 7.692 4.442 13.317", "Si 7.692 4.442 15.672", "Si 9.615 5.552 16.458", "Si 9.615 5.552 18.813", "Si 11.539 6.663 19.592", "Si 11.539 6.663 21.931", "As 13.462 7.773 22.953"]}}, "clean_slab_r2SCAN": {"ionisation_energy_of_the_highest_filled_level_which_may_be_a_surface_state_eV": 4.5, "moment_muB_per_cell": 2.0, "largest_move_from_the_crystal's_sites_ang": 0.08}, "rigid_opening_with_guests_r2SCAN": {"columns": ["opening_ang", "energy_J_per_m2", "traction_GPa", "gap_eV", "largest_moment_muB"], "rows": ["0 | 0.0 | 0.22 | 0.0 | –", "0.25 | 0.138 | 7.35 | 0.0 | –", "0.45 | 0.262 | 5.9 | 0.0 | 0.09", "0.65 | 0.366 | 4.62 | 0.0 | 0.14", "0.9 | 0.464 | 3.13 | 0.0 | 0.19", "1.4 | 0.549 | 0.92 | 0.0 | 0.24", "2.2 | 0.6 | 0.43 | 0.5 | 0.26", "apart | 0.64 | – | 0.47 | 0.26"]}, "rigid_opening_clean_r2SCAN": {"columns": ["opening_ang", "energy_J_per_m2", "traction_GPa", "gap_eV", "largest_moment_muB"], "rows": ["0 | 0.0 | 0.01 | 0.81 | –", "0.25 | 0.252 | 17.1 | 0.78 | –", "0.45 | 0.648 | 21.6 | 0.74 | –", "0.6 | 0.979 | 22.2 | 0.7 | –", "0.65 | 1.09 | 22.2 | 0.68 | –", "0.9 | 1.627 | 20.5 | 0.57 | –", "1.4 | 2.519 | 15.0 | 0.2 | –", "2.2 | 3.051 | 2.63 | 0.58 | 0.24", "apart | 3.193 | – | 0.67 | 0.26"]}, "notes_on_the_results": {"doubts": ["The parted crystal is nearly as low as the guests' form in the crystal, or lower. So that form is probably only metastable, and a crack with the guests on its faces, which wasn't searched, may lie lower."]}, "run_times": ["r²SCAN relaxation of the crystal, in VASP (2 atoms): 70 s on 16 vCPUs (AMD EPYC).", "a search of cuts and their faces on the learned potential PET-MAD (12 atoms): 92 s on 16 vCPUs (AMD EPYC).", "r²SCAN relaxation of a slab, in VASP, 4 runs (12 atoms): 86 to 318 s each on 16 vCPUs (AMD EPYC).", "r²SCAN relaxation of a slab, from a shake, in VASP, 3 runs (12 atoms): 368 to 803 s each on 16 vCPUs (AMD EPYC, Intel Xeon).", "a search of faces in a wider cell on the learned potential PET-MAD (12 atoms): 137 s on 16 vCPUs (AMD EPYC).", "a search of a guest's sites on the learned potential PET-MAD (12 atoms): 63 s on 16 vCPUs (AMD EPYC).", "r²SCAN single point of the closed cell, in VASP, 5 runs (12 atoms): 17 to 81 s each on 16 vCPUs (AMD EPYC, Intel Xeon).", "r²SCAN single point of a slab, in VASP, 6 runs (12 atoms): 107 to 332 s each on 16 vCPUs (AMD EPYC, Intel Xeon).", "r²SCAN single point of a partly opened cut, in VASP, 14 runs (12 atoms): 69 to 281 s each on 16 vCPUs (AMD EPYC, Intel Xeon).", "PBEsol relaxation of the crystal, in VASP (2 atoms): 32 s on 16 vCPUs (AMD EPYC).", "PBEsol single point of the closed cell, in VASP, 2 runs (12 atoms): 16 to 27 s each on 16 vCPUs (AMD EPYC).", "PBEsol single point of a slab, in VASP, 4 runs (12 atoms): 53 to 77 s each on 16 vCPUs (AMD EPYC, Intel Xeon).", "PBEsol single point of a partly opened cut, in VASP, 2 runs (12 atoms): 18 to 19 s each on 16 vCPUs (Intel Xeon).", "r²SCAN+rVV10 single point of the closed cell, in VASP, 2 runs (12 atoms): 41 to 74 s each on 16 vCPUs (AMD EPYC).", "r²SCAN+rVV10 single point of a slab, in VASP, 4 runs (12 atoms): 137 to 218 s each on 16 vCPUs (AMD EPYC).", "r²SCAN+rVV10 single point of a partly opened cut, in VASP, 2 runs (12 atoms): 70 to 77 s each on 16 vCPUs (AMD EPYC, Intel Xeon).", "HSE06 single point of the closed cell, in VASP, 2 runs (12 atoms): 97 to 108 s each on 32 vCPUs (AMD EPYC).", "HSE06 single point of a slab, in VASP, 2 runs (12 atoms): 189 to 592 s each on 32 vCPUs (AMD EPYC).", "r²SCAN relaxation of the crystal with its guest, in VASP (12 atoms): 168 s on 16 vCPUs (Intel Xeon).", "r²SCAN trial of moments, in VASP (12 atoms): 65 s on 16 vCPUs (Intel Xeon).", "r²SCAN relaxation of the crystal with its guest, from a shake, in VASP (12 atoms): 128 s on 16 vCPUs (AMD EPYC)."]}